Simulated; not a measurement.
{"property": "ideal tensile strength", "host": "WSi2", "host_structure": "C11b", "load": "tension along [1 1 1]", "series": ["Ideal strengths of C11b WSi2", "The ideal strength of C11b crystals in tension along [1 1 1]"], "definition": "The crystal is stretched along [1 1 1], which is z, with its atoms and the other five stresses relaxed. The x axis is along [1 -1 0]. The ideal strength is the first peak of the true stress against the engineering strain, along a path that keeps the cell's periodicity and the symmetry that the load leaves. It is an upper bound for a crystal with no defects, and real ones usually fail far below it.", "method": "r²SCAN, PBEsol and RPBE each relaxed the crystal and followed its own path, in VASP 6.6.1 (a patched build), in a cell of 3 atoms with 4,000 k-points and Methfessel–Paxton smearing of 0.2 eV. All values are from plane waves to 600 eV and the PAW datasets W_sv_GW and Si. Stresses were corrected for the basis's Pulay stress. An optimiser of ours relaxed whatever the load's symmetry leaves free, until what was left should change the stress by about 1% or 0.02 GPa, though a point, even the peak, can be some 6% high where the crystal is about to give way. The highest point was then nudged, within that symmetry, and relaxed again more tightly. A fall of under 2% or 0.12 GPa isn't counted as a peak. The peak is the highest calculated point, so its strain can be off by half a step, and its stress can be about 2% low. The runs had no spin, and at the highest stress a start from parallel moments found no lower state. r²SCAN's path was tested near its highest stress, and further back if it was unstable there. The test took the phonons by finite displacements (Phonopy), at the 12 wavevectors of a supercell of 36 atoms with 125 k-points, and long waves in every direction from the elastic constants under that stress. It misses instabilities at other wavevectors, and any that has healed by that strain. Wavevectors are in the conventional cell's reciprocal vectors. There is no spin–orbit coupling, zero-point motion or temperature.", "known_errors": "On the cases calculated so far, the main method missed its check against published measurements, most of them taken from abstracts or at second hand: the limit in tension should be at least the strength of the best whiskers, nanowires and sheets, and was 2.4 times that at the median of 31 axes. But it was over 10% below in 5, mostly fcc metals along [1 1 0], whose measurements are themselves doubtful. Over all, the order was right in 84% of the pairs whose measurements differ by over 30%. In a sample of cases, a finer k-mesh with less smearing moved most peaks by under 1%, but several metals' by up to 7%. Where a curve pauses, the mesh can also decide whether that pause counts as the first peak, and so change the value severalfold. Single points in a second code, our DFT code, on the same structures gave most peak stresses within 2%, and all over 1 GPa within 6%. A metal's first slope is less certain than its peak. ", "peak_stress_GPa": {"r2SCAN": 42.1, "PBEsol": 40.4, "RPBE": 36.9}, "agreement": "The methods span 5.2 GPa, or 13% of their mean size.", "strain_at_the_peak_percent": {"r2SCAN": 17.5, "PBEsol": 17.5, "RPBE": 17.5}, "how_the_path_ends": {"r2SCAN, PBEsol and RPBE": "The stress passes through a smooth peak."}, "earlier_instability": "In r²SCAN the path becomes unstable at about 11.4% strain and 37.5 GPa, which is 89% of its highest stress, by a soft phonon at q = (0.5, -0.5, 0). Beyond that the crystal would leave this path. It may fail there, or turn into a less symmetric form that carries more, which wasn't followed.", "peak_stress_over_modulus_under_this_load_r2SCAN": 0.079, "unstrained_crystal": {"space_group": "I4/mmm (139)", "conventional_cell_to_which_the_indices_refer": {"r2SCAN": {"a_ang": 3.211, "c_ang": 7.8}, "PBEsol": {"a_ang": 3.203, "c_ang": 7.816}, "RPBE": {"a_ang": 3.241, "c_ang": 7.89}}, "modulus_under_this_load_from_the_elastic_constants_r2SCAN_GPa": 532, "the_same_from_a_parabola_through_the_path's_first_three_points_r2SCAN_GPa": 533, "structure_r2SCAN": {"cell_ang": [[-2.27, -1.962, 3.371], [2.27, -1.962, 3.371], [0.0, 3.924, -2.229]], "atoms_ang": ["W 0.000 0.000 0.000", "Si 0.000 -1.314 2.258", "Si 0.000 -2.610 4.484"]}}, "path_r2SCAN": {"columns": ["strain_percent", "stress_GPa", "energy_meV_per_atom", "volume_change_percent", "strain_along_x_percent", "strain_along_y_percent", "the_Si–Si_bond_that_stretches_most_ang"], "rows": ["0.0 | 0.0 | 0.0 | 0.0 | 0.0 | 0.0 | 2.628", "1.0 | 5.16 | 2.2 | 0.7 | -0.2 | -0.2 | 2.651", "2.5 | 12.3 | 13.1 | 1.8 | -0.4 | -0.4 | 2.687", "5.0 | 22.3 | 49.4 | 3.6 | -0.8 | -0.6 | 2.749", "7.5 | 29.8 | 103.3 | 5.4 | -1.1 | -0.8 | 2.808", "10.0 | 35.4 | 170.0 | 7.0 | -1.6 | -1.1 | 2.861", "12.5 | 39.3 | 246.0 | 8.8 | -2.1 | -1.2 | 2.915", "15.0 | 41.5 | 327.7 | 10.4 | -2.6 | -1.4 | 2.974", "17.5 | 42.1 | 411.5 | 12.1 | -2.9 | -1.7 | 3.075", "18.1 | 41.9 | 432.3 | 12.5 | -3.0 | -1.8 | 3.106", "18.8 | 41.5 | 453.2 | 12.9 | -3.0 | -1.9 | 3.137", "19.4 | 40.9 | 473.9 | 13.4 | -3.1 | -2.0 | 3.175", "19.7 | 39.8 | 483.9 | 13.7 | -3.0 | -2.2 | 3.214", "20.0 | 40.3 | 493.8 | 13.8 | -3.1 | -2.2 | 3.204"]}, "tests_of_stability_r2SCAN": {"columns": ["strain_percent", "lowest_phonon", "stiffness_of_the_softest_long_wave_GPa"], "rows": ["10.0 | 1.61 THz at q = (0.5, -0.5, 0) | 108.4", "12.5 | 1.46i THz at q = (0.5, -0.5, 0) | 74.8", "15.0 | 2.23i THz at q = (0.5, -0.5, 0) | 39.5"]}, "path_PBEsol_strain_percent_and_stress_GPa": "0.0 -0.01; 1.0 4.96; 2.5 11.7; 5.0 20.9; 7.5 28.0; 10.0 33.4; 12.5 37.2; 15.0 39.4; 17.5 40.4; 20.0 39.3", "path_RPBE_strain_percent_and_stress_GPa": "0.0 -0.02; 1.0 4.57; 2.5 10.8; 5.0 19.2; 7.5 25.7; 10.0 30.6; 12.5 33.9; 15.0 36.0; 17.5 36.9; 20.0 35.6", "at_the_highest_stress_r2SCAN": {"space_group": "C2/m (12)", "stresses_xx_yy_zz_yz_xz_xy_GPa_tension_positive": [0.01, -0.01, 42.1, -0.02, 0.0, 0.0], "bonds_in_the_cell_with_their_lengths_unstrained_and_here_ang": ["1 Si–Si: 2.63 to 3.08", "2 W–Si: 2.61 to 3.02", "2 W–Si: 2.61 to 2.88", "1 Si–Si: 2.58 to 2.80", "2 Si–Si: 2.63 to 2.73", "4 W–Si: 2.61 to 2.61", "1 Si–Si: 2.63 to 2.59", "2 W–Si: 2.61 to 2.56"], "structure": {"cell_ang": [[-2.204, -1.928, 3.976], [2.204, -1.928, 3.976], [0.0, 3.857, -2.649]], "atoms_ang": ["W 0.000 0.000 0.000", "Si 0.000 -1.294 2.725", "Si 0.000 -2.563 5.226"]}}, "run_times": ["r²SCAN relaxation of the crystal, in VASP (3 atoms): 480 s on 16 vCPUs (AMD EPYC).", "r²SCAN relaxations along the path, in VASP, 6 runs (3 atoms): 795 to 1,315 s each on 16 vCPUs (AMD EPYC, Intel Xeon).", "r²SCAN single point at the peak, and a trial of moments, in VASP (3 atoms): 906 s on 16 vCPUs (AMD EPYC).", "r²SCAN phonons and stiffness of the unstrained crystal, in VASP (24 atoms): 1,461 s on 32 vCPUs (AMD EPYC).", "r²SCAN phonons and stiffness of the strained crystal, in VASP, 3 runs (36 atoms): 4,312 to 6,416 s each on 32 vCPUs (AMD EPYC).", "PBEsol relaxation of the crystal, in VASP (3 atoms): 55 s on 16 vCPUs (AMD EPYC).", "PBEsol relaxations along the path, in VASP (3 atoms): 1,208 s on 16 vCPUs (AMD EPYC).", "RPBE relaxation of the crystal, in VASP (3 atoms): 82 s on 16 vCPUs (AMD EPYC).", "RPBE relaxations along the path, in VASP, 2 runs (3 atoms): 564 to 1,244 s each on 16 vCPUs (AMD EPYC)."]}